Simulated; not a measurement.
{"formula": "ZrNb6Sn6", "space_group": "P6/mmm", "property": "plasma frequency and Fermi velocity", "method": {"name": "r²SCAN", "program": "The DFT code and BoltzTraP2 26.3.1", "known_error": "In our tests on 28 metals, its plasma frequencies missed the measured ones by 13% in the median and were mostly too high, most of all in the magnets Fe and FeSn, at 1.7 and 2.6 times the measured."}, "notes": ["BoltzTraP2 interpolated the bands from 7480 irreducible k-points. The sums over the Fermi surface are at 300 K, without spin–orbit coupling. The plasma frequency is Drude's, unscreened. All electrons are taken to have one mean free path λ, which isn't calculated. Correlations that make electrons heavier are left out."], "values": {"plasma_frequency_eV": 2.72, "rms_fermi_velocity_1e5_m_per_s": 3.85, "resistivity_times_mean_free_path_1e-16_ohm_m2": 27.9, "lowest_plasma_frequency_eV": 2.51, "highest_plasma_frequency_eV": 2.82, "resistivity_times_mean_free_path_along_best_axis_1e-16_ohm_m2": 26.2, "resistivity_times_mean_free_path_along_worst_axis_1e-16_ohm_m2": 32.1}, "structure": {"cell": {"a": 5.735, "c": 9.599}, "sites": [["Zr", "1a", 0, 0, 0], ["Nb", "6i", 0.5, 0, 0.2483], ["Sn", "2c", "1/3", "2/3", 0], ["Sn", "2d", "1/3", "2/3", 0.5], ["Sn", "2e", 0, 0, 0.3177]], "relaxed_in": "r²SCAN", "starting_structure": "a guess, made by putting other elements into another crystal's structure, and relaxing or resizing it with learned potentials"}, "ground_state": {"method": "r²SCAN", "program": "dft", "energy_above_hull_meV_per_atom": 0, "magnetic_order": "none"}, "notes_on_the_results": {"notes": ["The plasma frequency is 2.82 eV in the ab plane and 2.51 along c, with a root mean square of 2.72. On their own k-mesh, these sums have 0.40 states per eV and atom at the Fermi level.", "The resistivity times λ is 26.2 × 10⁻¹⁶ Ω m² in the ab plane and 32.1 along c, with a harmonic mean of 27.9."]}, "run_times": {"this_property": ["r²SCAN single point with band energies (13 atoms, 196 k-points, bands at 30 k-points): 14 s on 4 vCPUs (AMD EPYC).", "r²SCAN single point with band energies, 18 runs (13 atoms, 196 k-points): from 12 s (bands at 76 k-points) to 97 s (bands at 1,247 k-points) on 16 vCPUs (AMD EPYC), summing to 11 min.", "BoltzTraP2, band interpolation and Boltzmann transport, 6 runs (13 atoms, 6 bands): from 4 s (30 irreducible k-points) to 96 s (2,688 irreducible k-points) on 4 vCPUs (AMD EPYC), summing to 2.2 min.", "BoltzTraP2, band interpolation and Boltzmann transport (13 atoms, 6 bands, 7,480 irreducible k-points): 6.7 min on 32 vCPUs (AMD EPYC).", "Together these used 6.6 vCPU-hours."]}}